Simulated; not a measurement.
{"property": "local vibrational modes of a defect", "host": "monoclinic ZrO₂", "formula": "ZrO2", "defect": "Hf on a site of Zr paired with Si on a site of Zr", "symbol": "Hf_Zr–Si_Zr", "charge": "-1", "space_group_of_the_host": "P2_1/c", "series": ["Local modes of Si on a site of Zr paired with another defect, in monoclinic ZrO₂", "Local modes of Hf_Zr–Si_Zr in monoclinic ZrO₂, by charge", "Local modes of Hf_Zr–Si_Zr(-1) across hosts"], "method": "Every value is calculated by DFT, and not measured, in the plane-wave PAW program VASP 6.6.1, and is in the meta-GGA r²SCAN unless it's under another method's name. The cell has 72 sites, on the lattice of r²SCAN in our DFT code, with one mean-value k-point, a cutoff of 500 eV and the PAW files Hf_sv_GW, O_GW_new, Si and Zr_sv_GW. Its charge has a uniform background, and its forces no correction for that. Each run began with a rough one in PBEsol, from neutral atoms, whose mismatch in charge can set off a BRMIX warning there. The form and spin that it starts from were the lowest at this charge in HSE06, in a search of many sites, shapes and spins in our DFT code, on an earlier build, in which this charge is stable for some Fermi levels. That leaves out states whose carrier spreads into the host's bands. Such a search misses a lower form in about 4% of cases. r²SCAN relaxed that start, and moved the light atom (Si#1) by ±0.02 Å along three axes. The other force constants began as the perfect supercell's in r²SCAN, with guessed springs for new bonds. Those that a local mode needs were then calculated, by further moves along it, until at least 95% of it lay along calculated moves. That analysis is by our own code. To compare methods, the screened hybrid HSE06 and the GGAs PBEsol and RPBE were each set to relax the defect in that cell, and to move it there along the highest of those modes, up to three (only the highest of a degenerate set), allowing for a small change in their shape. All keep that one lattice. Each method's own would change its values. There is no dispersion term, spin–orbit coupling, temperature or zero-point expansion of the lattice.", "lab_check": "For modes of heavier atoms, r²SCAN passed a check against 45 measured lines in semiconductors, with none in an oxide. It found no mode for one. Its harmonic values of the rest were 2.0% off on average and 9% at worst, and its changes between defects in one host were 8% off, with the right sign in 269 of the 270 that were over 3%. HSE06 was about 2% off, and PBEsol and RPBE 3 to 4% too low. Over both H and heavier atoms, 45 isotope shifts were 4.6% off. Most of the measured lines were read in abstracts, reviews and tables, and no mode in a gap of the host's bands was among them.", "known_error": "In 95 defects in oxides, nitrides and other crystals with wide gaps, a cell of about twice this size changed local modes by 0.5% on average and 2.6% at most, but for one that relaxed otherwise. A 2×2×2 k-mesh changed those of about 120 defects by 0.2% on average and 3% at most. Harder PAW files at 950 eV changed 115 defects' modes by 0.5% on average and 7% at most. Moving every atom changed three defects' by at most 0.2%. A mode near a band's edge can count as local in one cell and not in another, and one can be missed if it's weakly localised, above all in a gap, or if it lies mostly on a displaced neighbour. Under 1,000 cm⁻¹ HSE06's values, which come from its forces, are now and then rough. ", "definitions": "A local mode here lies outside the perfect crystal's phonon bands (over 1% above their top, or in a gap and 2.5% clear of them), and has at least 30% of its kinetic energy on the light atoms and their neighbours. The defect's other atoms may have modes of their own, which are given apart, and only where they were calculated and lie over 2% above the bands. The point group is that of the atoms within about 3 Å of the defect, to 0.05 Å. Modes that it makes degenerate are given as one, at their mean, since the cell's shape and its k-points can split them, and can lower the point group too. Wavenumbers are harmonic unless they're called anharmonic, and are for each element's commonest isotope. Whether a mode shows in infrared absorption or Raman scattering isn't calculated. A light atom's force constants and own wavenumbers are with every other atom held, along its three principal axes, and aren't lines of a spectrum. Its quartiles are those of the wavenumbers among which its kinetic energy along that axis is shared once all atoms move. Inside the host's bands these are rough, since they rest mostly on the perfect crystal's force constants, and are no sharp lines. A small v is a vacancy.", "notes": ["In the search this charge was stable over less than 0.15 eV of Fermi levels in HSE06, so it may not occur in equilibrium."], "structure_in_r²SCAN": {"shape": "One Hf lies on a 7-fold site of Zr, with 7 O at 2.04 to 2.26 Å. One Si lies 0.64 Å from a 7-fold site of Zr, with 3 O at 1.66 to 1.69 Å. Those two atoms are 3.46 Å apart.", "point_group": "C1", "atoms_Å": {"Si#1": "0.000 0.000 0.000", "O#2": "-0.610 1.281 0.865", "O#3": "-1.200 -1.151 -0.062", "O#4": "-0.207 0.510 -1.599", "Hf#5": "-2.359 2.461 0.619"}, "largest_force_left_eV/Å": 0.01}, "electrons_in_r²SCAN": {"net_spin_μB": 1, "moments_in_the_atoms'_spheres_μB": {"Si#1": 0.34, "O#2": 0.05, "O#3": 0.05}, "least_gap_within_one_spin_at_the_k_point_eV": 1.91, "energies_of_other_net_spins_above_it_unrelaxed_eV": {"3 μB": 4.42}}, "top_of_the_host's_phonon_bands_in_r²SCAN": "806 cm⁻¹, from the force constants of a perfect cell of 144 sites. Those lack the long-range field of the longest longitudinal optical waves, which may lie higher, or in a gap. Without that field a gap among the optical bands can also close, and a mode in it then isn't listed.", "local_modes": [{"r²SCAN_wavenumber_cm⁻¹": 869, "degeneracy": 1, "lies": "8% above the host's phonon bands", "motion": "It mainly stretches O#3–Si#1.", "shares_of_its_kinetic_energy": {"O#3": 0.67, "Si#1": 0.18, "O#4": 0.07}, "moves_for_a_longest_of_1": {"Si#1": "0.26 0.26 0.11", "O#3": "-0.67 -0.74 0.08", "O#4": "0.04 0.15 -0.29"}, "changes_of_bonds_with_those_moves": {"Si#1–O#2": -0.13, "Si#1–O#3": 1.37, "Si#1–O#4": 0.38}, "isotopes_in_r²SCAN": [{"change": "³⁰Si in place of ²⁸Si at Si#1", "wavenumber_cm⁻¹": 864, "shift_cm⁻¹": -4.7}, {"change": "¹⁸O in place of ¹⁶O at O#3", "wavenumber_cm⁻¹": 837, "shift_cm⁻¹": -32.3}], "by_method_cm⁻¹": {"r²SCAN": 869, "HSE06": 874, "PBEsol": 819, "RPBE": 828}, "methods'_range_as_%_of_their_mean": 6.5}, {"r²SCAN_wavenumber_cm⁻¹": 852, "degeneracy": 1, "lies": "6% above the host's phonon bands, but so near them that the longest longitudinal optical waves, which the cell lacks, may reach it", "motion": "It mainly stretches O#2–Si#1.", "shares_of_its_kinetic_energy": {"O#2": 0.66, "Si#1": 0.21}, "moves_for_a_longest_of_1": {"Si#1": "0.14 -0.33 -0.22", "O#2": "-0.39 0.76 0.52", "O#3": "-0.07 -0.08 0.02", "O#4": "0.02 0.06 -0.09"}, "changes_of_bonds_with_those_moves": {"Si#1–O#2": 1.43}, "isotopes_in_r²SCAN": [{"change": "³⁰Si in place of ²⁸Si at Si#1", "wavenumber_cm⁻¹": 846, "shift_cm⁻¹": -6.2}, {"change": "¹⁸O in place of ¹⁶O at O#2", "wavenumber_cm⁻¹": 821, "shift_cm⁻¹": -31.2}], "by_method_cm⁻¹": {"r²SCAN": 852, "HSE06": 863, "PBEsol": 802, "RPBE": 802}, "methods'_range_as_%_of_their_mean": 7.4}], "light_atoms_in_r²SCAN": [{"atom": "Si#1", "neighbours_Å": {"O#2": 1.661, "O#3": 1.664, "O#4": 1.692}, "principal_axes": [{"axis": "0.27 0.76 0.59", "force_constant_eV/Å²": 34.2, "own_wavenumber_cm⁻¹": 576, "quartiles_cm⁻¹": [360, 430, 850]}, {"axis": "0.35 0.50 -0.79", "force_constant_eV/Å²": 25.7, "own_wavenumber_cm⁻¹": 500, "quartiles_cm⁻¹": [250, 360, 730]}, {"axis": "0.90 -0.42 0.14", "force_constant_eV/Å²": 20.6, "own_wavenumber_cm⁻¹": 447, "quartiles_cm⁻¹": [260, 380, 500]}]}], "bonds_by_method_Å": {"mean from Si#1 to O#2, O#3 and O#4": {"r²SCAN": 1.672, "HSE06": 1.668, "PBEsol": 1.693, "RPBE": 1.695}}, "host_crystal": {"primitive_cell_Å": ["5.1534 0.0000 -0.0098", "0.0000 5.2249 0.0000", "-0.8617 0.0000 5.2606"], "supercell_matrices": {"72 sites": [[-1, 1, 1], [-1, -1, 1], [1, 0, 2]]}}, "run_times": ["r²SCAN relaxation, force constants and local modes, in VASP, in the small cell (72 atoms): 3,960 s on 16 vCPUs (AMD EPYC).", "HSE06 relaxation and displacements, in VASP, in the small cell (72 atoms): 6,370 s on 32 vCPUs (Intel Xeon).", "PBEsol relaxation and displacements, in VASP, in the small cell (72 atoms): 1,260 s on 16 vCPUs (AMD EPYC).", "RPBE relaxation and displacements, in VASP, in the small cell (72 atoms): 2,003 s on 16 vCPUs (AMD EPYC).", "r²SCAN single point at another spin, in VASP, in the small cell (72 atoms): 186 s on 16 vCPUs (AMD EPYC)."]}